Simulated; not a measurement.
{"title": "Ge dissolved in Ta₅N₆", "series": ["Ge in conducting nitrides, between the sites", "Ge in conducting nitrides, on a metal's site", "Ge in conducting nitrides, on a non-metal's site", "Guests in Ta₅N₆, between the sites", "Guests in Ta₅N₆, on the N site", "Guests in Ta₅N₆, on the Ta site"], "method": "Plane-wave PAW DFT in our DFT code, in a neutral periodic cell of the ideal crystal, of fixed size, at 0 K, with no zero-point energy or spin–orbit coupling. The learned potential PET-MAD-S 1.6 proposed starting structures, and gives none of the values. r²SCAN relaxed them with quicker settings: a 2×2×1 k-mesh, a smearing of 0.2 eV, coarser grids, larger cores for a host's late metals, and plane waves that fade out around 390 eV. r²SCAN's energies are single points at those structures, on a 7×7×3 mesh (interpolated from a coarser one) with that cutoff at 510 eV and a search for lower electronic and magnetic states, and are extrapolated from a smearing of 0.1 eV to none. PBEsol, RPBE and optB86b-vdW gave single points on the coarse mesh, with spin only where r²SCAN has moments and with those structures stretched to each one's own lattice, and take r²SCAN's correction for the mesh. Tantalum has 13 valence electrons.", "definitions": "A solution energy is that of putting one guest atom in the crystal, and is positive where that costs energy. The guest comes from diamond-cubic Ge. A removed host atom joins its own pure element (body-centred cubic Ta; N₂ gas), so energies for different sites aren't for one equilibrium. A relaxation volume is by how much the defect would swell the crystal at a fixed shape (which the bulk modulus also assumes), from the cell's pressure. The strain energy is roughly what that swelling would take off the solution energy, and hasn't been taken off.", "known_errors": "These solution energies haven't been checked against measurements. In tests, a final mesh 1.6 times as dense moved 9 solution energies by 0.03 eV on average (0.9% of their size, and 0.06 eV at most). Cells of twice the size moved 15 solution energies by 0.05 eV on average (1.4% of their size, and 0.19 eV at most). VASP in our DFT code's place moved 9 solution energies by 0.01 eV on average (0.3% of their size, and 0.03 eV at most).", "host": {"name": "Ta₅N₆", "structure": "Nb₅N₆ type, with ordered metal vacancies", "space_group": "P6_3/mcm (193)", "r²SCAN lattice constants, Å": [5.186, 5.186, 10.42], "r²SCAN bulk modulus, GPa": 306, "supercell": "176 sites, at least 10.37 Å from their images", "formation energy, eV per atom": {"r²SCAN": -1.3, "PBEsol": -1.31, "RPBE": -0.93, "optB86b-vdW": -1.3}, "r²SCAN mean Bader charges, e": {"Ta": 2.05, "N": -1.71}}, "sites": {"on the Ta site": {"solution energy, eV": {"against pure Ta": {"r²SCAN": 3.78, "PBEsol": 3.58, "RPBE": 3.44, "optB86b-vdW": 3.62}}, "agreement": "r²SCAN, PBEsol, RPBE and optB86b-vdW put it from 3.44 to 3.78 eV, a spread of 9% of r²SCAN's value.", "in r²SCAN": {"guest's nearest atoms' distances, Å": {"N": [2.07, 2.08, 2.08, 2.08, 2.08, 2.08]}, "guest's Bader charge, e": 1.84, "guest's Bader volume, Å³": 8.1, "guest's moment, μB": 0.0, "relaxation volume, Å³": -0.2, "those distances in the perfect crystal, Å": {"N": [2.13, 2.13, 2.13, 2.13, 2.13, 2.13]}, "guest's distance from the site, Å": 0.0, "largest move of a host atom, Å": 0.07, "strain energy of the fixed cell, eV": 0.0, "atoms around the guest (x y z from it, Å)": "N -1.65 0.07 -1.25; N -0.89 1.40 1.25; N -0.76 -1.47 1.25; N 0.89 1.40 -1.25; N 0.77 -1.47 -1.25; N 1.66 0.07 1.25; Ta -2.58 1.49 0.00; Ta 0.00 -2.98 0.00; Ta 2.58 1.49 0.00; Ta -0.83 1.54 -2.60; Ta -0.92 -1.49 -2.60; Ta -1.75 -0.05 2.61; Ta 1.75 -0.05 -2.60; Ta 0.84 1.54 2.61; Ta 0.92 -1.49 2.61", "each Wyckoff site's energy over the lowest, with the quicker settings, eV": [["4d", 0.0], ["6g", 1.47]]}}, "on the N site": {"solution energy, eV": {"against pure N": {"r²SCAN": 5.34, "PBEsol": 5.08, "RPBE": 4.57, "optB86b-vdW": 5.11}}, "agreement": "r²SCAN, PBEsol, RPBE and optB86b-vdW put it from 4.57 to 5.34 eV, a spread of 14% of r²SCAN's value.", "in r²SCAN": {"guest's nearest atoms' distances, Å": {"Ta": [2.39, 2.39, 2.43, 2.43, 2.93], "N": [2.6, 2.6, 2.72, 2.72, 3.11]}, "guest's Bader charge, e": -0.64, "guest's Bader volume, Å³": 15.6, "guest's moment, μB": 0.0, "relaxation volume, Å³": 9.7, "those distances in the perfect crystal, Å": {"Ta": [2.13, 2.13, 2.18, 2.18, 2.19], "N": [2.68]}, "guest's distance from the site, Å": 0.81, "largest move of a host atom, Å": 0.16, "strain energy of the fixed cell, eV": 0.05, "atoms around the guest (x y z from it, Å)": "Ta 1.61 1.55 -0.85; Ta 1.62 -1.54 -0.85; Ta -0.28 -1.56 1.83; Ta -0.29 1.57 1.83; N -2.01 -1.60 0.42; N -2.01 1.61 0.43; N -0.15 -1.60 -2.19; N -0.15 1.60 -2.20; Ta 2.41 0.00 1.67; N 0.63 -3.01 0.43; N 0.63 3.02 0.43; N 0.68 0.00 3.06; N 2.37 0.00 -2.16; Ta -2.77 0.00 1.77; Ta -1.03 -3.06 -0.88; Ta -1.04 3.07 -0.87"}}, "added, as an interstitial": {"solution energy, eV": {"r²SCAN": 4.9, "PBEsol": 4.23, "RPBE": 4.77, "optB86b-vdW": 4.32}, "agreement": "r²SCAN, PBEsol, RPBE and optB86b-vdW put it from 4.23 to 4.90 eV, a spread of 14% of r²SCAN's value.", "in r²SCAN": {"form": "The guest lies off the sites, 2.18 Å from the nearest.", "guest's nearest atoms' distances, Å": {"N": [2.09, 2.09, 2.09, 2.09, 2.09, 2.09]}, "guest's Bader charge, e": 1.73, "guest's Bader volume, Å³": 8.2, "guest's moment, μB": 0.0, "relaxation volume, Å³": 7.1, "atoms around the guest (x y z from it, Å)": "N -0.85 -1.47 -1.20; N 0.85 1.48 1.20; N 0.85 -1.48 1.21; N 1.71 0.00 -1.21; N -1.71 0.00 1.20; N -0.85 1.48 -1.21; Ta 0.85 -1.47 -2.66; Ta 1.70 0.00 2.66; Ta 0.85 1.47 -2.66; Ta -0.85 -1.47 2.66; Ta -1.70 0.00 -2.66; Ta -0.85 1.47 2.66; Ta -2.74 -1.58 0.00; Ta 0.00 3.16 0.00; Ta 0.00 -3.16 0.00; Ta 2.74 1.58 0.00; Ta 2.74 -1.58 0.00; Ta -2.74 1.58 0.00", "strain energy of the fixed cell, eV": 0.02}}}, "notes_on_the_results": {"doubts": ["In r²SCAN this ideal crystal would gain by forming vacancies at any chemical potentials, so a real one probably differs from it, and nothing is given for an equilibrium."]}, "run_times": ["r²SCAN relaxation of the perfect supercell, in our DFT code (176 atoms): 78 s on 16 vCPUs (AMD EPYC).", "r²SCAN single points at the full cutoff, on the fine mesh with a search for lower electronic states, and on the coarse mesh, in our DFT code (176 atoms): 936 s on 32 vCPUs (Intel Xeon).", "single points in PBEsol, RPBE, optB86b-vdW, in our DFT code (176 atoms): 136 s on 8 vCPUs (AMD EPYC).", "relaxations of a reference crystal or molecule in each functional, in our DFT code, 8 runs (1 to 22 atoms): 5 to 45 s each on 8 vCPUs (AMD EPYC).", "a search for single sites' forms with the learned potential PET-MAD-S 1.6, which only proposes structures, 2 runs (176 atoms): 220 to 228 s each on 4 vCPUs (AMD EPYC).", "r²SCAN relaxations of one site, in our DFT code, 2 runs (176 atoms): 291 to 419 s each on 8 vCPUs (AMD EPYC 9755).", "r²SCAN single points at the full cutoff, on the fine mesh with a search for lower electronic states, and on the coarse mesh, in our DFT code, 6 runs (176 to 177 atoms): 38 to 51 s each on one H100.", "single points in PBEsol, RPBE, optB86b-vdW, in our DFT code, 3 runs (176 to 177 atoms): 12 to 26 s each on one H100.", "a search for forms and paths with the learned potential PET-MAD-S 1.6, which only proposes structures (177 atoms): 9,343 s on 8 vCPUs (AMD EPYC).", "a stretch of the search for the lowest path, which is many r²SCAN relaxations and elastic bands, in our DFT code (177 atoms): 252 s on one H100."]}